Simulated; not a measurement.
{"formula": "LaZnAl11O19", "space_group": "P6_3mc", "property": "Bader charges", "method": {"name": "r²SCAN, with Bader's analysis of the density", "program": "our DFT code", "known_error": "In our tests on over 100 crystals, our DFT code's and VASP's mean charges of an element differed by 0.01 e in the median, and by about 0.3 e at most, in perchlorates, where our DFT code's match a calculation with all the electrons."}, "notes": ["Sites are numbered by element in the order of the structure's list, and are given only where an element's atoms differ by 0.05 e or more.", "A Bader charge is not an oxidation state: in a salt it's usually smaller, and in an alloy it also counts how the atoms share the space.", "Our own script averages the atoms' charges, and gives any maximum of the density on a bond between two like atoms of a non-metal or metalloid to those atoms.", "The remaining notes are on the crystal's structure and ground state.", "The gap in r²SCAN is typically 20 to 30% too narrow, by our tests."], "structure": {"cell": {"a": 5.585, "c": 22.091}, "sites": [["La", "2b", "1/3", "2/3", 0.0003], ["Zn", "2b", "1/3", "2/3", 0.2751], ["Al", "2a", 0, 0, 0.2509], ["Al", "2a", 0, 0, 0.4853], ["Al", "2b", "1/3", "2/3", 0.4367], ["Al", "2b", "1/3", "2/3", 0.558], ["Al", "2b", "1/3", "2/3", 0.7233], ["Al", "6c", 0.1673, 0.8327, 0.8558], ["Al", "6c", 0.1682, 0.8318, 0.1406], ["O", "2a", 0, 0, 0.103], ["O", "2a", 0, 0, 0.4019], ["O", "2b", "1/3", "2/3", 0.1863], ["O", "2b", "1/3", "2/3", 0.805], ["O", "6c", 0.1474, 0.8526, 0.305], ["O", "6c", 0.1566, 0.8434, 0.6976], ["O", "6c", 0.1805, 0.8195, 0.4976], ["O", "6c", 0.4935, 0.5065, 0.8998], ["O", "6c", 0.4962, 0.5038, 0.0966]], "relaxed_in": "r²SCAN", "starting_structure": "a guess, made by putting other elements into another crystal's structure, and relaxing or resizing it with learned potentials"}, "values": {"mean_charges_e": {"La": 2.2, "Zn": 1.33, "Al": 2.58, "O": -1.68}, "charges_of_unlike_sites_e": {"O1": -1.71, "O2": -1.74, "O3": -1.64, "O4": -1.73, "O5": -1.63, "O6": -1.73, "O7": -1.66, "O8": -1.68, "O9": -1.68}, "mean_basin_volumes_Å3": {"La": 17.5, "Zn": 9.7, "Al": 3.2, "O": 12.4}}, "ground_state": {"method": "r²SCAN", "program": "our DFT code", "energy_above_hull_meV_per_atom": 0, "magnetic_order": "none"}, "run_times": {"this_property": ["Our DFT code, r²SCAN single point with Bader charges (64 atoms, 98 k-points): 39 s on 16 vCPUs (AMD EPYC)."]}}